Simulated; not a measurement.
{"material": "amorphous Ge₃₅Ga₁₀Si₈Te₄₇", "family": "chalcogenide glasses", "design": {"Ge": 35, "As": 0, "Sb": 0, "Si": 8, "Ga": 10, "chalcogens": {"Te": 100}}, "nominal_atomic_percent": {"Ge": 35, "Ga": 10, "Si": 8, "Te": 47.0}, "method": "One small cell of this glass, which a learned potential quenched from the melt. r²SCAN-D3 in the DFT code relaxed the atoms without spin, in a cell whose volume the potential had set, and HSE06 was run on the result. A gap lies between a cell's highest filled and lowest empty levels at Γ. The gap without tail states leaves about four orbitals per hundred atoms out of each band. The formation energy is from the elements' crystals, with no correction. The quench is many orders of magnitude faster than any real melt's, and the glass has no hydrogen or pores, so a deposited film may be denser or lighter. This composition may crystallise or unmix when it is really melted. In tests r²SCAN-D3 lowered the potential's resting cells by 20 to 75 meV/atom, so the potential's structures are approximate.", "check_against_measurements": "None of these values has been checked against measurements.", "atoms_in_the_cell": {"Ga": 8, "Ge": 28, "Si": 6, "Te": 38}, "shows_crystalline_order": false, "formation_energy_ev_per_atom": 0.015, "r2scan_gap_ev": 0.394, "r2scan_gap_without_tail_states_ev": 1.003, "hse06_gap_ev": 0.596, "hse06_gap_without_tail_states_ev": 1.295, "relaxation": {"converged": true, "steps": 15, "energy_change_ev": -1.967, "largest_force_left_ev_per_angstrom": 0.048}, "structure_from_the_learned_potential": {"cubic_cell_side_angstrom": 13.554, "positions_angstrom": {"Ga": [[8.152, 3.297, 6.0], [3.476, 13.544, 7.414], [2.263, 2.44, 10.22], [9.423, 0.1, 10.422], [1.472, 5.316, 13.091], [7.659, 5.323, 0.901], [4.513, 7.529, 1.153], [4.762, 4.201, 7.821]], "Ge": [[11.528, 5.411, 5.464], [9.518, 1.437, 5.249], [9.031, 0.259, 3.105], [5.336, 9.525, 8.844], [9.692, 5.871, 8.942], [3.553, 10.442, 12.075], [5.433, 12.735, 4.189], [8.45, 1.07, 12.505], [1.034, 6.5, 8.949], [9.898, 11.004, 6.286], [6.326, 13.416, 13.517], [0.812, 2.453, 8.205], [9.885, 13.355, 7.043], [11.646, 5.465, 1.687], [9.155, 5.213, 4.918], [11.892, 2.849, 8.428], [11.348, 0.49, 8.936], [7.87, 7.099, 7.753], [1.482, 5.748, 3.141], [0.968, 12.724, 5.25], [2.249, 9.5, 6.517], [9.883, 5.133, 11.36], [7.363, 9.952, 11.754], [11.992, 12.691, 12.628], [10.682, 6.538, 13.216], [0.077, 5.808, 11.143], [12.784, 10.326, 8.986], [4.194, 12.021, 0.374]], "Si": [[2.19, 13.324, 0.383], [13.345, 12.736, 9.218], [2.715, 5.487, 7.474], [4.27, 11.186, 2.608], [0.65, 12.153, 1.79], [1.087, 0.141, 7.573]], "Te": [[5.988, 6.043, 9.232], [11.847, 2.714, 5.3], [3.013, 1.846, 1.369], [1.91, 10.56, 3.369], [10.4, 0.85, 0.765], [12.044, 6.567, 7.775], [6.565, 1.089, 2.432], [5.242, 5.129, 1.803], [12.605, 7.037, 3.641], [7.637, 7.225, 5.135], [12.52, 10.497, 6.285], [12.573, 10.663, 0.677], [5.659, 3.466, 5.483], [8.626, 7.765, 0.593], [7.673, 11.237, 0.533], [1.491, 3.812, 6.054], [3.49, 7.203, 5.763], [12.061, 3.594, 11.147], [9.447, 4.109, 2.505], [1.763, 9.068, 9.247], [5.086, 8.228, 12.251], [7.799, 3.711, 12.238], [3.415, 4.136, 11.861], [12.981, 0.163, 3.33], [4.517, 11.149, 6.759], [4.648, 1.765, 9.072], [1.871, 7.522, 0.977], [5.454, 11.702, 10.593], [8.084, 9.641, 8.297], [12.236, 7.947, 11.714], [0.189, 3.863, 1.387], [7.668, 13.379, 8.449], [8.961, 11.266, 3.824], [3.356, 0.771, 4.807], [8.91, 3.356, 8.493], [5.532, 9.067, 2.965], [1.27, 0.018, 11.304], [10.231, 11.235, 11.086]]}}, "structure_relaxed_by_dft": {"cubic_cell_side_angstrom": 13.554, "positions_angstrom": {"Ga": [[8.028, 3.308, 5.968], [3.268, 0.225, 7.395], [2.304, 2.548, 10.234], [9.241, 0.045, 10.373], [1.605, 5.249, 13.079], [7.542, 5.262, 0.91], [4.523, 7.542, 1.242], [4.82, 4.31, 7.891]], "Ge": [[11.557, 5.208, 5.462], [9.548, 1.484, 5.278], [9.104, 0.159, 3.187], [5.09, 9.528, 8.68], [9.732, 5.958, 9.001], [3.374, 10.465, 12.159], [5.518, 12.703, 4.414], [8.353, 1.002, 12.579], [1.118, 6.292, 9.108], [9.755, 11.095, 6.318], [6.489, 13.29, 0.209], [0.759, 2.586, 8.246], [9.827, 13.4, 7.099], [11.785, 5.004, 1.471], [9.155, 5.205, 4.932], [11.789, 2.808, 8.333], [11.261, 0.527, 9.033], [8.136, 7.451, 7.766], [1.696, 5.489, 3.094], [1.019, 12.681, 5.173], [1.873, 9.576, 6.83], [9.878, 5.121, 11.472], [7.125, 9.762, 11.743], [11.812, 12.841, 12.388], [10.653, 6.552, 13.338], [13.523, 5.7, 11.297], [12.585, 10.404, 9.448], [4.277, 12.087, 0.312]], "Si": [[2.332, 13.513, 0.277], [13.28, 12.785, 9.218], [2.74, 5.542, 7.46], [4.432, 11.348, 2.624], [0.764, 12.315, 1.602], [0.829, 0.27, 7.484]], "Te": [[6.357, 6.098, 9.169], [11.968, 2.588, 5.437], [3.243, 2.053, 1.234], [2.037, 10.599, 3.02], [10.334, 0.771, 0.809], [12.157, 6.434, 7.75], [6.612, 0.966, 2.573], [5.228, 5.149, 1.962], [12.723, 6.578, 3.507], [8.361, 7.622, 5.163], [12.22, 10.326, 6.721], [12.911, 10.857, 0.137], [5.548, 3.559, 5.506], [8.449, 7.672, 0.47], [7.924, 11.146, 0.44], [1.612, 3.772, 6.07], [3.201, 7.396, 5.802], [11.948, 3.522, 11.178], [9.411, 4.146, 2.494], [1.901, 8.775, 9.474], [4.904, 8.181, 12.3], [7.734, 3.695, 12.227], [3.512, 4.464, 11.546], [12.996, 0.151, 3.226], [4.14, 11.213, 6.846], [4.592, 1.875, 9.085], [1.831, 7.382, 1.058], [5.261, 11.529, 10.545], [7.977, 10.08, 8.203], [12.026, 7.859, 11.581], [0.742, 3.384, 1.258], [7.533, 13.543, 8.344], [8.915, 11.133, 3.789], [3.308, 0.695, 4.763], [8.979, 3.461, 8.457], [5.481, 9.101, 3.04], [1.606, 0.065, 11.203], [10.197, 11.17, 10.981]]}}, "run_times": ["a learned potential's quench at 0.5 K/ps in LAMMPS, 4 melts to a run, 4 runs (400 atoms): 7,460 to 10,237 s each on 4 vCPUs (AMD EPYC).", "a learned potential's quench of 6 small cells in LAMMPS (79 atoms): 319 s on 4 vCPUs (AMD EPYC).", "r²SCAN-D3 relaxation, 6 runs (79 to 81 atoms): 158 to 381 s each on 16 vCPUs (AMD EPYC).", "r²SCAN-D3 single point, 6 runs (79 to 81 atoms): 10 to 16 s each on 16 vCPUs (AMD EPYC, Intel Xeon).", "HSE06 single point, 6 runs (79 to 81 atoms): 21 to 51 s each on 16 vCPUs (AMD EPYC)."]}